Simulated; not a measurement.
{"formula": "Ca3Rh2(SeO3)6", "space_group": "R-3c", "property": "Bader charges", "method": {"name": "r²SCAN, with Bader's analysis of the density", "program": "our DFT code", "known_error": "In our tests on over 100 crystals, our DFT code's and VASP's mean charges of an element differed by 0.01 e in the median, and by about 0.3 e at most, in perchlorates, where our DFT code's match a calculation with all the electrons."}, "notes": ["Sites are numbered by element in the order of the structure's list, and are given only where an element's atoms differ by 0.05 e or more.", "A Bader charge is not an oxidation state: in a salt it's usually smaller, and in an alloy it also counts how the atoms share the space.", "Our own script averages the atoms' charges, and gives any maximum of the density on a bond between two like atoms of a non-metal or metalloid to those atoms.", "The remaining notes are on the crystal's structure and ground state.", "In our tests on compounds of Rh, Ir, Pd, Pt or Au with oxygen or a halogen, the gap in r²SCAN was typically 30 to 50% narrower than HSE06's, which may itself be too wide."], "structure": {"cell": {"a": 8.489, "c": 39.378}, "sites": [["Ca", "18e", 0.4076, 0, 0.25], ["Rh", "6a", 0, 0, 0.25], ["Rh", "6b", 0, 0, 0], ["Se", "36f", 0.0119, 0.2984, 0.8035], ["O", "36f", 0.0608, 0.2298, 0.3913], ["O", "36f", 0.0661, 0.211, 0.032], ["O", "36f", 0.0948, 0.2207, 0.2183]], "relaxed_in": "r²SCAN", "starting_structure": "a guess, made by putting other elements into another crystal's structure, and relaxing or resizing it with learned potentials"}, "values": {"mean_charges_e": {"Ca": 1.68, "Rh": 1.46, "Se": 2.02, "O": -1.12}, "charges_of_unlike_sites_e": {"O1": -1.16, "O2": -1.09, "O3": -1.09}, "mean_basin_volumes_Å3": {"Ca": 12.0, "Rh": 11.8, "Se": 15.7, "O": 14.0}}, "ground_state": {"method": "r²SCAN", "program": "our DFT code", "energy_above_hull_meV_per_atom": 0, "magnetic_order": "none"}, "run_times": {"this_property": ["Our DFT code, r²SCAN single point with Bader charges (58 atoms, 49 k-points): 48 s on 16 vCPUs (Intel Xeon)."]}}